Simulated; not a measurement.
{"material": "Pnna SnWO₄(010) on Fd-3m ZnAl₂O₄(111)", "family": "junctions of semiconductors and insulators", "design": {"substrate": "ZnAl2O4", "film": "SnWO4", "fit": 1}, "method": "One abrupt interface between two stoichiometric slabs in vacuum, at 0 K, with the film strained to the substrate. Indices are on the axes of each space group's standard setting. Each crystal was relaxed beforehand in r²SCAN+rVV10 in VASP. The learned potential PET-MAD ranked its faces and endings, and with D3 chose the arrangement, and but for magnetic metals and some other magnets set the film's thinning and inner displacements and each slab's far face, which DFT holds as they are. r²SCAN+rVV10 in our DFT code (PAW, 480 eV, dipole correction) relaxed up to 6 Å on each side of the interface, and the same atoms of each slab alone, for up to three pairs of endings. The values are those of the pair with the highest work of separation less the cost of its two cuts, which is the potential's less what the bare slabs gain in DFT. That pair's bare substrate is then looked up in a table, made once beforehand, of the slabs that this library's calculations relaxed for the same cut of that face. The lowest in the same cell and on the same k-mesh is taken, unless one on another mesh, or in a smaller cell that tiles this one, is clearly lower. Any with more paired anions is passed over. The table's slab is run as it stands, in this cell and on this k-mesh, and here it's 0.52 J/m² lower than the search's own. So the work of separation, the substrate's bare levels and the dipole are that slab's. The bare film is the search's own, and may not be its lowest. The field that carries the joined cell's band edges to the interface is still fitted with the search's own slab. Band edges are those of the unstrained bulk crystals in HSE06, plus any spin–orbit shift, lined up by the atoms' potentials in each slab's middle, and followed to the interface along any field there. The spin–orbit shifts of ZnAl₂O₄ and SnWO₄ are from r²SCAN in VASP.", "check_against_measurements": {"summary": "The valence offsets were compared with published measurements on 103 pairs, whatever face was measured, and the conduction offsets on 40, many of them derived from measured gaps. They were 0.91 and 0.93 eV off (root mean square). Half of the valence offsets were within 0.38 eV, but 19 missed by over 1 eV, and the worst by 3.9 eV. Sorted afterwards, those with a face that is said to be made neutral by a partly filled plane, or with a warning of a field, did no better than predicting no change, and those with a gap of over 6 eV were about 1.2 eV off. The work and the dipole are unchecked. About a fifth of the library was added after this comparison: most of its magnets, ordered alloys and semimetals, every crystal of over 24 atoms, and those with Pr, Nd or a noble gas.", "properties": {"valence offset": {"bar": "missed, with a mean error in a change of 0.92 eV, against a bar of 0.35 and 1.76 for predicting no change", "least_change_taken_as_resolved": "0.95 eV"}, "conduction offset": {"bar": "missed, with a mean error in a change of 0.70 eV, against a bar of 0.35 and 1.42 for predicting no change", "least_change_taken_as_resolved": "0.95 eV"}}}, "known_limit": "Our DFT code often warns that a k-mesh, which is shifted off Γ, lacks the crystal's symmetry. For 107 bulk crystals with that warning, the HSE06 gaps were within 0.1 eV of VASP's. Its effect on the slabs is untested.", "warnings": ["Nothing tests how far the two crystals would react in time, or whether this interface could be grown. Other faces, endings or oxygen contents can give very different values."], "caution": "Some of these results are doubtful; see the notes after them.", "substrate": {"formula": "ZnAl2O4", "space_group": "Fd-3m", "lattice_lengths_A": [8.061, 8.061, 8.061], "face": "(111)", "cells_in_the_ending": 2, "outer_planes_before_relaxing": "Al, Zn₂ at 0.6 Å, O₈ at 1.3 Å, Al₆ at 2.3 Å", "on_the_relaxed_bare_face": "each element's outermost atom lies at a depth of 0.0 Å for O, 1.1 Å for Zn and 1.3 Å for Al", "hse06_gap_eV": 6.04, "r2scan_rvv10_gap_without_spin_orbit_coupling_eV": 4.76, "spin_orbit_coupling_included": true, "bare_ionisation_energy_eV": 8.56, "bare_electron_affinity_eV": 2.52}, "film": {"formula": "SnWO4", "space_group": "Pnna", "lattice_lengths_A": [5.564, 11.667, 4.98], "face": "(010)", "cells_in_the_ending": 1, "outer_planes_before_relaxing": "Sn, O₂ at 1.2 Å, O₂ at 2.4 Å, W₂ at 2.9 Å (the cut goes through a plane of Sn₂, and leaves it partly filled, with Sn)", "on_the_relaxed_bare_face": "each element's outermost atom lies at a depth of 0.0 Å for Sn, 0.8 Å for O and 2.5 Å for W", "note": "The lattice lengths are the unstrained crystal's, and the bare levels the strained film's.", "hse06_gap_eV": 1.74, "r2scan_rvv10_gap_without_spin_orbit_coupling_eV": 1.25, "spin_orbit_coupling_included": true, "bare_ionisation_energy_eV": 5.52, "bare_electron_affinity_eV": 3.78}, "fit": "2 cells of SnWO₄(010) on 2 of ZnAl₂O₄(111), with [100] along [1-10], in 56.3 Å² and 208 atoms; the film is strained by +2.5% and −0.9% in the plane and −0.1% along its normal", "values": {"valence_offset_eV": 1.83, "conduction_offset_eV": -2.48, "work_of_separation_J_per_m2": 1.56, "shortest_distance_across_A": 1.69, "interface_dipole_eV": -1.22, "alignment": "straddling (type I), with the lower conduction edge in SnWO₄ and the higher valence edge in SnWO₄"}, "standard_errors": {"valence_offset_eV": 0.09, "conduction_offset_eV": 0.09, "interface_dipole_eV": 0.09}, "definitions": {"valence_offset_eV": "The film's valence edge less the substrate's.", "conduction_offset_eV": "The film's conduction edge less the substrate's.", "work_of_separation_J_per_m2": "The energy to part the interface into two relaxed slabs, with the film still strained.", "shortest_distance_across_A": "The shortest distance between an atom of the substrate and one of the film.", "interface_dipole_eV": "How far joining raises the film's levels against the substrate's, from where a common vacuum level puts them.", "standard_errors": "Rough allowances for tied endings, a field in a slab, charge in r²SCAN's bands or a semimetal's gap on the k-mesh. They aren't statistical, and leave out the method's own error."}, "search": ["the learned potential PET-MAD, with D3's dispersion, relaxed 32 placings, and has a work of separation of 2.07 J/m² for this one, against its own bare slabs", "ZnAl₂O₄(111) is made neutral by a partly filled outer plane, and ends, before relaxing and in 2 cells of its face, in Al, Zn₂ at 0.6 Å, O₈ at 1.3 Å, Al₆ at 2.3 Å", "SnWO₄ ends, before relaxing and in one cell of its face, in Sn, O₂ at 1.2 Å, O₂ at 2.4 Å, W₂ at 2.9 Å (the cut goes through a plane of Sn₂, and leaves it partly filled, with Sn)"], "other_endings": [], "bonding": "shortest distance across 1.69 Å (O–Al, the film's atom first); contacts within 1.17 times their covalent radii and 0.7 Å of both atoms' shortest: O–Al 1.8 per nm² at 1.69 Å, O–Zn 3.6 per nm² at 1.93–2.01 Å, Sn–O 7.1 per nm² at 2.19–2.28 Å", "structure": {"cell_A": [[-2.85, 4.936, 0.0], [-8.55, -4.936, 0.0], [0.0, 0.0, 56.0]], "symbols": "Al Zn Zn O O O O O O O O Al Al Al Al Al Al O O O O O O O O Zn Zn Al Al Zn Zn O O O O O O O O Al Al Al Al Al Al O O O O O O O O Zn Zn Al Al Zn Zn O O O O O O O O Al Al Al Al Al Al O O O O O O O O Zn Zn Al Al Zn Zn O O O O O O O O Al Al Al Al Al Al O O O O O O O O Zn Zn Al Sn O O O O W W O O O O Sn Sn O O O O W W O O O O Sn Sn O O O O W W O O O O Sn Sn O O O O W W O O O O Sn Sn O O O O W W O O O O Sn Sn O O O O W W O O O O Sn Sn O O O O W W O O O O Sn Sn O O O O W W O O O O Sn", "substrate_atoms": 112, "positions_from_the_learned_potential_A": [[-5.71, 3.28, 7.22], [-5.8, -3.35, 7.81], [-2.77, 1.69, 7.87], [-7.23, -2.38, 8.26], [-7.0, 2.54, 8.09], [-8.53, -0.13, 8.26], [-4.43, 2.52, 8.08], [-9.84, -2.39, 8.29], [-2.88, -0.16, 8.07], [-2.88, 4.92, 8.35], [-5.67, 0.01, 8.36], [-4.36, -0.8, 9.33], [-4.18, 4.17, 9.35], [-5.72, 1.56, 9.33], [-9.94, -0.8, 9.19], [-7.15, -0.84, 9.17], [-8.52, -3.27, 9.19], [-5.7, 3.29, 10.16], [-8.54, -1.64, 10.25], [-6.96, 0.76, 10.44], [-7.3, -4.22, 10.41], [-5.67, -1.47, 10.44], [-1.29, 0.72, 10.43], [-4.4, 0.75, 10.41], [-2.88, 3.46, 10.44], [-5.74, -3.32, 11.04], [-2.81, 1.67, 11.08], [-8.53, -4.92, 11.62], [-5.72, -0.01, 11.64], [-2.85, -1.64, 12.17], [-8.55, -1.65, 12.15], [-4.44, -0.73, 12.87], [-1.26, -0.73, 12.87], [-5.7, 1.46, 12.87], [-10.14, -0.73, 12.87], [-6.96, -0.73, 12.87], [-8.55, -3.48, 12.87], [-5.7, -3.29, 13.0], [-2.85, 1.65, 13.0], [-1.42, 0.82, 13.96], [-7.12, -4.11, 13.96], [-2.85, 3.29, 13.96], [-7.12, 0.82, 13.96], [-4.28, 0.82, 13.96], [-5.7, -1.65, 13.96], [-0.0, 0.0, 14.93], [-5.7, -0.0, 14.93], [-4.11, 2.37, 15.06], [-4.44, -2.56, 15.06], [-2.85, 0.19, 15.06], [-6.96, -2.56, 15.06], [-1.59, 2.37, 15.06], [-8.55, 0.19, 15.06], [-2.85, -1.65, 15.71], [-8.55, -1.65, 15.71], [-5.7, -3.29, 16.29], [-2.85, 1.65, 16.29], [-0.0, 0.0, 16.87], [-5.7, -0.0, 16.87], [-1.59, 0.92, 17.52], [-6.96, -4.02, 17.52], [-2.85, 3.1, 17.52], [-7.29, 0.92, 17.52], [-4.11, 0.92, 17.52], [-5.7, -1.83, 17.52], [-2.85, -1.65, 17.65], [-8.55, -1.65, 17.65], [-7.12, -2.47, 18.62], [-4.28, -2.47, 18.62], [-8.55, -0.0, 18.62], [-4.28, 2.47, 18.62], [-1.42, 2.47, 18.62], [-2.85, 0.0, 18.62], [-5.7, -3.29, 19.58], [-2.85, 1.65, 19.58], [-9.81, -0.92, 19.72], [-1.59, -0.92, 19.72], [-8.55, -3.1, 19.72], [-4.11, -0.92, 19.72], [-7.29, -0.92, 19.72], [-5.7, 1.83, 19.72], [-8.55, -4.93, 20.39], [-5.7, -0.0, 20.37], [-2.84, -1.64, 20.94], [-8.56, -1.65, 20.93], [-5.71, -3.3, 21.52], [-2.84, 1.65, 21.53], [-7.28, -2.37, 22.12], [-4.12, -2.37, 22.17], [-8.55, -0.18, 22.12], [-4.44, 2.56, 22.19], [-9.82, -2.38, 22.15], [-2.85, -0.18, 22.2], [-2.87, 4.92, 22.33], [-5.67, 0.02, 22.35], [-4.25, -0.83, 23.26], [-1.41, -0.81, 23.32], [-5.7, 1.68, 23.25], [-9.95, -0.84, 23.29], [-7.19, -0.86, 23.22], [-8.55, -3.27, 23.3], [-2.86, -1.64, 24.26], [-8.54, -1.64, 24.2], [-7.02, 0.75, 24.33], [-10.06, 0.77, 24.24], [-5.7, -1.5, 24.35], [-1.3, 0.74, 24.4], [-4.42, 0.74, 24.57], [-2.86, 3.41, 24.38], [-5.76, -3.32, 25.12], [-2.74, 1.7, 25.28], [-5.83, -0.05, 25.37], [-3.74, 1.72, 48.78], [-7.05, 0.85, 47.87], [-2.28, 0.49, 47.92], [-3.3, -1.78, 46.82], [-4.51, 0.99, 46.86], [-2.66, -0.22, 46.28], [-6.26, 1.07, 46.23], [-8.17, 1.73, 45.69], [-2.16, 1.87, 45.65], [-5.82, 1.86, 44.54], [-3.57, -0.13, 44.62], [-4.02, 1.85, 43.37], [-4.45, -1.68, 43.37], [-5.51, 3.28, 42.15], [-4.94, 0.31, 42.16], [-3.15, 3.18, 41.01], [-6.04, -1.78, 41.02], [-5.76, 0.28, 40.46], [-2.2, -0.96, 40.46], [-5.32, 1.92, 39.89], [-3.86, -0.53, 39.91], [-4.22, 4.02, 38.76], [-6.22, -0.42, 38.76], [-3.74, 2.02, 37.54], [-4.74, -1.84, 37.55], [-7.09, 1.09, 36.33], [-2.26, 0.61, 36.33], [-3.13, -1.74, 35.2], [-4.61, 0.7, 35.18], [-2.71, -0.1, 34.63], [-6.27, 1.14, 34.63], [-5.32, -2.99, 34.08], [-2.44, 1.96, 34.07], [-5.81, 1.84, 32.94], [-3.53, -0.15, 32.94], [-4.02, 1.85, 31.72], [-4.45, -1.68, 31.72], [-5.5, 3.29, 30.52], [-4.94, 0.33, 30.53], [-3.08, 3.43, 29.3], [-6.09, -1.74, 29.3], [-5.54, 0.16, 28.77], [-1.9, -0.96, 28.97], [-5.13, 1.89, 28.3], [-3.92, -0.67, 28.29], [-1.74, -0.88, 27.06], [-6.16, -0.2, 27.02], [-6.24, 2.93, 26.48], [-8.02, -0.74, 48.78], [-2.77, 3.32, 47.87], [-6.56, -1.98, 47.92], [-7.57, -4.24, 46.82], [-8.79, -1.48, 46.86], [-6.94, -2.69, 46.28], [-10.53, -1.4, 46.23], [-3.89, 4.2, 45.69], [-6.44, -0.59, 45.65], [-10.1, -0.61, 44.54], [-7.85, -2.6, 44.62], [-8.29, -0.62, 43.37], [-8.73, -4.15, 43.37], [-9.78, 0.81, 42.15], [-9.22, -2.15, 42.16], [-7.42, 0.71, 41.01], [-1.76, 0.69, 41.02], [-10.04, -2.19, 40.46], [-6.48, -3.43, 40.46], [-9.59, -0.55, 39.89], [-8.14, -3.0, 39.91], [-8.5, 1.55, 38.76], [-1.95, 2.05, 38.76], [-8.02, -0.45, 37.54], [-0.46, 0.63, 37.55], [-2.82, 3.56, 36.33], [-6.53, -1.86, 36.33], [-7.41, -4.21, 35.2], [-8.88, -1.77, 35.18], [-6.98, -2.57, 34.63], [-10.55, -1.33, 34.63], [-1.04, -0.52, 34.08], [-6.71, -0.51, 34.07], [-10.09, -0.63, 32.94], [-7.81, -2.61, 32.94], [-8.29, -0.62, 31.72], [-8.73, -4.15, 31.72], [-9.79, 0.82, 30.46], [-9.24, -2.14, 30.51], [-7.35, 0.83, 29.26], [-1.86, 0.77, 29.36], [-9.72, -2.28, 28.63], [-6.23, -3.51, 28.81], [-9.36, -0.58, 28.25], [-8.15, -3.12, 28.27], [-5.87, -3.3, 27.04], [-2.06, 2.19, 27.1], [-11.29, 0.01, 25.96]], "relaxed_positions_A": [[-5.71, 3.28, 7.22], [-5.8, -3.35, 7.81], [-2.77, 1.69, 7.87], [-7.23, -2.38, 8.26], [-7.0, 2.54, 8.09], [-8.53, -0.13, 8.26], [-4.43, 2.52, 8.08], [-9.84, -2.39, 8.29], [-2.88, -0.16, 8.07], [-2.88, 4.92, 8.35], [-5.67, 0.01, 8.36], [-4.36, -0.8, 9.33], [-4.18, 4.17, 9.35], [-5.72, 1.56, 9.33], [-9.94, -0.8, 9.19], [-7.15, -0.84, 9.17], [-8.52, -3.27, 9.19], [-5.7, 3.29, 10.16], [-8.54, -1.64, 10.25], [-6.96, 0.76, 10.44], [-7.3, -4.22, 10.41], [-5.67, -1.47, 10.44], [-1.29, 0.72, 10.43], [-4.4, 0.75, 10.41], [-2.88, 3.46, 10.44], [-5.74, -3.32, 11.04], [-2.81, 1.67, 11.08], [-8.53, -4.92, 11.62], [-5.72, -0.01, 11.64], [-2.85, -1.64, 12.17], [-8.55, -1.65, 12.15], [-4.44, -0.73, 12.87], [-1.26, -0.73, 12.87], [-5.7, 1.46, 12.87], [-10.14, -0.73, 12.87], [-6.96, -0.73, 12.87], [-8.55, -3.48, 12.87], [-5.7, -3.29, 13.0], [-2.85, 1.65, 13.0], [-1.42, 0.82, 13.96], [-7.12, -4.11, 13.96], [-2.85, 3.29, 13.96], [-7.12, 0.82, 13.96], [-4.28, 0.82, 13.96], [-5.7, -1.65, 13.96], [0.0, 0.0, 14.93], [-5.7, 0.0, 14.93], [-4.11, 2.37, 15.06], [-4.44, -2.56, 15.06], [-2.85, 0.19, 15.06], [-6.96, -2.56, 15.06], [-1.59, 2.37, 15.06], [-8.55, 0.19, 15.06], [-2.85, -1.65, 15.71], [-8.55, -1.65, 15.71], [-5.7, -3.29, 16.29], [-2.85, 1.65, 16.29], [0.0, 0.0, 16.87], [-5.7, 0.0, 16.87], [-1.59, 0.92, 17.52], [-6.96, -4.02, 17.52], [-2.85, 3.1, 17.52], [-7.29, 0.92, 17.52], [-4.11, 0.92, 17.52], [-5.7, -1.83, 17.52], [-2.85, -1.65, 17.65], [-8.55, -1.65, 17.65], [-7.12, -2.47, 18.62], [-4.28, -2.47, 18.62], [-8.55, 0.0, 18.62], [-4.28, 2.47, 18.62], [-1.42, 2.47, 18.62], [-2.85, 0.0, 18.62], [-5.7, -3.29, 19.58], [-2.85, 1.65, 19.58], [-9.81, -0.92, 19.72], [-1.59, -0.92, 19.72], [-8.55, -3.1, 19.72], [-4.11, -0.92, 19.72], [-7.29, -0.92, 19.72], [-5.7, 1.83, 19.72], [-8.55, -4.93, 20.38], [-5.7, -0.0, 20.36], [-2.84, -1.64, 20.94], [-8.56, -1.65, 20.93], [-5.71, -3.3, 21.51], [-2.85, 1.65, 21.52], [-7.28, -2.37, 22.13], [-4.12, -2.37, 22.18], [-8.55, -0.19, 22.12], [-4.44, 2.56, 22.2], [-9.82, -2.38, 22.16], [-2.86, -0.18, 22.2], [-2.87, 4.92, 22.33], [-5.67, 0.02, 22.36], [-4.25, -0.83, 23.26], [-1.41, -0.81, 23.32], [-5.7, 1.68, 23.26], [-9.95, -0.85, 23.29], [-7.2, -0.86, 23.22], [-8.56, -3.26, 23.3], [-2.86, -1.64, 24.27], [-8.54, -1.64, 24.21], [-7.02, 0.75, 24.34], [-10.06, 0.77, 24.24], [-5.7, -1.5, 24.36], [-1.3, 0.74, 24.4], [-4.43, 0.74, 24.58], [-2.86, 3.42, 24.39], [-5.78, -3.33, 25.12], [-2.73, 1.7, 25.27], [-5.83, -0.06, 25.38], [-3.74, 1.76, 48.78], [-7.04, 0.89, 47.87], [-2.28, 0.53, 47.92], [-3.29, -1.74, 46.82], [-4.51, 1.02, 46.86], [-2.66, -0.18, 46.28], [-6.25, 1.11, 46.23], [-8.16, 1.77, 45.69], [-2.16, 1.91, 45.65], [-5.82, 1.89, 44.54], [-3.57, -0.1, 44.62], [-4.01, 1.89, 43.37], [-4.45, -1.65, 43.37], [-5.5, 3.32, 42.15], [-4.93, 0.35, 42.16], [-3.14, 3.21, 41.01], [-6.03, -1.74, 41.02], [-5.76, 0.31, 40.46], [-2.19, -0.92, 40.46], [-5.31, 1.96, 39.89], [-3.86, -0.49, 39.91], [-4.22, 4.06, 38.76], [-6.22, -0.38, 38.76], [-3.74, 2.06, 37.54], [-4.73, -1.8, 37.55], [-7.08, 1.13, 36.33], [-2.25, 0.64, 36.33], [-3.13, -1.7, 35.2], [-4.6, 0.74, 35.18], [-2.7, -0.06, 34.63], [-6.27, 1.17, 34.63], [-5.31, -2.95, 34.08], [-2.43, 2.0, 34.07], [-5.81, 1.88, 32.94], [-3.53, -0.11, 32.94], [-4.01, 1.89, 31.72], [-4.45, -1.65, 31.72], [-5.49, 3.3, 30.54], [-4.91, 0.35, 30.55], [-3.08, 3.4, 29.31], [-6.07, -1.74, 29.32], [-5.52, 0.18, 28.78], [-1.89, -0.96, 28.98], [-5.15, 1.9, 28.31], [-3.9, -0.67, 28.32], [-1.74, -0.88, 27.07], [-6.13, -0.2, 27.04], [-6.22, 2.95, 26.47], [-8.01, -0.71, 48.78], [-2.77, 3.35, 47.87], [-6.55, -1.94, 47.92], [-7.57, -4.21, 46.82], [-8.78, -1.44, 46.86], [-6.93, -2.65, 46.28], [-10.53, -1.36, 46.23], [-3.89, 4.24, 45.69], [-6.43, -0.56, 45.65], [-10.09, -0.57, 44.54], [-7.84, -2.56, 44.62], [-8.29, -0.58, 43.37], [-8.72, -4.11, 43.37], [-9.78, 0.85, 42.15], [-9.21, -2.12, 42.16], [-7.42, 0.75, 41.01], [-1.76, 0.72, 41.02], [-10.03, -2.15, 40.46], [-6.47, -3.39, 40.46], [-9.59, -0.51, 39.89], [-8.13, -2.96, 39.91], [-8.49, 1.59, 38.76], [-1.94, 2.08, 38.76], [-8.01, -0.41, 37.54], [-0.45, 0.67, 37.55], [-2.81, 3.6, 36.33], [-6.53, -1.82, 36.33], [-7.4, -4.17, 35.2], [-8.88, -1.73, 35.18], [-6.98, -2.53, 34.63], [-10.54, -1.29, 34.63], [-1.04, -0.48, 34.08], [-6.71, -0.47, 34.07], [-10.08, -0.59, 32.94], [-7.8, -2.58, 32.94], [-8.29, -0.58, 31.72], [-8.72, -4.11, 31.72], [-9.78, 0.82, 30.48], [-9.22, -2.11, 30.51], [-7.35, 0.8, 29.29], [-1.83, 0.78, 29.36], [-9.71, -2.27, 28.63], [-6.21, -3.5, 28.82], [-9.37, -0.56, 28.25], [-8.13, -3.1, 28.27], [-5.83, -3.29, 27.05], [-2.04, 2.19, 27.1], [-11.29, 0.02, 25.94]], "largest_force_eV_per_A": 0.066}, "notes_on_the_results": {"warnings": ["The slab of ZnAl₂O₄ carries a field, by which its levels are put 0.60 eV lower at the interface than in its middle. The values are less sure for that.", "Alone, the slab of ZnAl₂O₄ has states deep in its gap, as a face that isn't fully reconstructed does. Its bare levels, the dipole and the work may therefore be far from a real surface's, and so may the line-up where the crystals hardly bond.", "SnWO₄'s bare levels, and so the dipole, are those of its partly filled plane, and may be far from a real surface's. So may the line-up, where the crystals hardly bond.", "The joined cell has rearranged, moving an atom of Sn in SnWO₄ by 1.5 Å, and another search could end elsewhere.", "The crystals have begun to react or mix, and the values include that. These atoms have lost at least half of their shortest bonds to their own crystal, and are bonded to the other: 1 Sn of SnWO₄ (from O to O).", "Alone, the slab of ZnAl₂O₄ has rearranged, moving an atom of O by 3.0 Å. Its bare levels are that slab's, and the work is measured against it.", "The method joins the film to the table's slab again only where under 0.5 J/m² of work is left, so this joined cell is the search's own, and may not be the lowest. A lower one would have a higher work, and could have another line-up and dipole.", "The comparison with measurements had each search's own bare slabs and joined cell, so it doesn't test a work that is found this way.", "The comparison with measurements had no search of the whole zone, and took every spin–orbit shift from r²SCAN, so it doesn't test how the edges of SnWO₄ are found here."]}, "run_times": ["structure search with the learned potential PET-MAD and D3 (208 atoms): 707 s on 16 vCPUs (AMD EPYC).", "r²SCAN+rVV10 potentials and edges of a bulk crystal in our DFT code, 2 runs (14 to 24 atoms): 7 to 9 s each on 16 vCPUs (AMD EPYC).", "HSE06 band edges of a bulk crystal in our DFT code (14 atoms): 9 s on 16 vCPUs (AMD EPYC).", "HSE06 band edges of a bulk crystal in our DFT code (24 atoms): 11 s on 60 vCPUs (AMD EPYC).", "r²SCAN+rVV10 relaxation of a slab in our DFT code, 3 runs (96 to 208 atoms): 160 to 890 s each on 16 vCPUs (AMD EPYC, Intel Xeon).", "r²SCAN+rVV10 single point of a slab in our DFT code, 3 runs (96 to 208 atoms): 54 to 251 s each on 16 vCPUs (Intel Xeon).", "r²SCAN+rVV10 single point of the table's slab in our DFT code (112 atoms): 68 s on 16 vCPUs (Intel Xeon).", "HSE06 band edges of ZnAl₂O₄, at listed points and over the zone, in our DFT code (14 atoms): 14 s on 16 vCPUs (Intel Xeon).", "HSE06 band edges of SnWO₄, at listed points and over the zone, in our DFT code (24 atoms): 21 s on 16 vCPUs (AMD EPYC)."]}